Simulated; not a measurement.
{"title": "Diffusion of S through Ni, as an interstitial", "series": ["Light impurities in Ni, between the sites", "S in elemental metals, between the sites"], "method": "Plane-wave PAW DFT in VASP 6.6.1, in a neutral periodic cell of the ideal crystal, of fixed size, with no spin–orbit coupling. The crystal is treated as wholly ferromagnetic, even above its Curie point, and RPBE leads since r²SCAN overstates such metals' magnetism. No other magnetic order was tried. The learned potentials PET-OMat-S 1.0 and PET-MAD-S 1.6 proposed structures and shaped the optimiser's steps, and give none of the values. RPBE relaxed them with quicker settings: a coarse 2×2×2 k-mesh, a smearing of 0.2 eV, a cutoff of 400 eV, and softer PAW datasets, some with fewer semicore shells. Those also gave the guest's force constants, by central differences with the host held still. Its final energies are single points at 500 eV, with the recommended or harder datasets, on a 6×6×6 mesh in the coarse mesh's density (Harris's energy), extrapolated from a smearing of 0.1 eV to none. For those each structure was given any symmetry that it had within 0.1 Å, and stretched to those datasets' lattice, which was relaxed at 800 eV. r²SCAN and PBEsol gave single points at those structures on the coarse mesh, stretched to each one's own lattice, and take RPBE's correction for the mesh and its force constants. Each relaxed its own gases and elements.", "search": "Between them the potentials found 9 forms and tried 27 paths. RPBE's runs on those that could matter numbered 6 for single points, 1 for relaxations and 3 for searches for saddles. Each new saddle that converged was followed down to its ends. Twenty random cases were searched again, harder and from another seed but with the same potentials. They gave no path that was over 0.02 eV (1%) lower. The guest may push out a host atom that stays near, but the crystal has no other defect. In a real film, grain boundaries are often much faster than the lattice.", "definitions": "A migration barrier is the highest saddle of the lowest path found on which the guest can travel without end in those directions, over its lowest form. Directions are on the conventional cell's three axes. The diffusivity is a lone interstitial's, from harmonic transition-state theory for each hop found, summed over the crystal's network of them. It counts only the guest's own vibrations, and leaves out the host's, tunnelling, recrossing, expansion, melting and changes of phase. The theory fails where a barrier is under a few kT, and an error of 0.1 eV is 0.75 decades at 400 °C. The activation energy and D₀ are those of the tangent to ln D against 1/kT. The permeability is the interstitials' steady flux times a film's thickness, with 1 bar of each named gas on one side and no guest on the other. It assumes a dilute solution, surfaces in equilibrium with the gases, and that no compound of the guest forms, so under a reactive gas it's only a coefficient, to be scaled down to the guest's real activity. A relaxation volume is the defect's swelling of the crystal at a fixed shape: the rise in the cell's pressure times its volume, over the bulk modulus for an even scaling of the perfect crystal. A free crystal's can differ much where the crystal is anisotropic or its atoms shift under pressure, and a small one even in sign. The strain energy is roughly what the even swelling would release, and hasn't been taken off.", "known_errors": "We found no sound measurement for this sort of guest and host, so these values are unchecked. In tests, a still finer mesh moved barriers by up to 0.04 eV (3%) in eight cases, harder datasets at 600 eV by up to 0.01 eV (1%) in six, and a self-consistent density by as much in five. The fine mesh's own correction can be 0.2 eV (about 10%), so the path that the coarse one chose may not be quite the lowest. The cell's size wasn't tested. Relaxation volumes come from the coarse mesh, and were up to 12% off for five interstitials, and probably about 20% for copper's vacancy, though one doubtful test gave 50%. A hop that seemed to lie well under the highest had only one single point, which can miss its top.", "host": {"name": "Ni", "structure": "face-centred cubic", "space_group": "Fm-3m (225)", "RPBE lattice constants, Å": [3.554, 3.554, 3.554], "RPBE bulk modulus, under a uniform stretch with no relaxation, GPa": 175, "supercell": "108 sites, about 10 Å or more from their images", "moment, μB per atom": {"RPBE": 0.66, "r²SCAN": 0.73, "PBEsol": 0.61}}, "traps": "In RPBE, a vacancy binds this guest by 2.60 eV. With vacancies in equilibrium, RPBE has only about 10^-12 of the guests as interstitials at 400 °C. So a measured diffusivity would be that much lower, unless the guest moves faster with vacancies, which wasn't calculated. Such traps lower the effective diffusivity, but not the steady permeation by interstitials.", "values": {"migration barrier in all three dimensions, eV": {"static": {"RPBE": 1.09, "r²SCAN": 1.06, "PBEsol": 1.17}, "with zero-point energies": {"RPBE": 1.07, "r²SCAN": 1.04, "PBEsol": 1.14}}, "agreement": "RPBE, r²SCAN and PBEsol put the lowest static barrier from 1.06 to 1.17 eV, a spread of 10% of RPBE's value.", "diffusivity": {"log₁₀ D, with D in m²/s": {"100 °C": {"RPBE": -20.1, "r²SCAN": -19.8, "PBEsol": -21.1}, "400 °C": {"RPBE": -13.5, "r²SCAN": -13.4, "PBEsol": -14.1}, "800 °C": {"RPBE": -10.4, "r²SCAN": -10.3, "PBEsol": -10.8}}, "activation energy at 400 °C, eV": {"RPBE": 1.09, "r²SCAN": 1.07, "PBEsol": 1.17}, "log₁₀ D₀ at 400 °C, with D₀ in m²/s": {"RPBE": -5.3, "r²SCAN": -5.3, "PBEsol": -5.3}}, "log₁₀ of the permeability, in atoms m⁻¹ s⁻¹": {"under S₂": {"100 °C": {"RPBE": -15.9, "r²SCAN": -22.1, "PBEsol": -11.2}, "400 °C": {"RPBE": -0.6, "r²SCAN": -4.1, "PBEsol": 2.0}, "800 °C": {"RPBE": 6.5, "r²SCAN": 4.4, "PBEsol": 8.1}}, "under H₂S and H₂": {"100 °C": {"RPBE": -23.3, "r²SCAN": -30.0, "PBEsol": -21.1}, "400 °C": {"RPBE": -3.7, "r²SCAN": -7.4, "PBEsol": -2.5}, "800 °C": {"RPBE": 5.5, "r²SCAN": 3.2, "PBEsol": 6.3}}}}, "the lowest form, in RPBE": {"form": "The guest lies 1.78 Å from the nearest site, which is one of Ni.", "guest's nearest atoms' distances, Å": {"Ni": [2.04, 2.04, 2.04, 2.04, 2.04, 2.04]}, "guest's Bader charge, e": -0.57, "guest's Bader volume, Å³": 11.7, "guest's moment, μB": 0.01, "change in the cell's moment, μB": -3.3, "quanta of the guest's vibrations, meV": [52, 52, 52], "relaxation volume, Å³": 18.8, "strain energy of the fixed cell, eV": 0.16, "atoms around the guest (x y z from it, Å)": "Ni 0.00 0.00 -2.04; Ni 0.00 0.00 2.04; Ni -2.04 0.00 0.00; Ni 2.04 0.00 0.00; Ni 0.00 -2.04 0.00; Ni 0.00 2.04 0.00; Ni -1.81 -1.81 -1.81; Ni -1.81 1.81 -1.81; Ni 1.81 -1.81 -1.81; Ni 1.81 1.81 -1.81; Ni -1.81 -1.81 1.81; Ni -1.81 1.81 1.81; Ni 1.81 -1.81 1.81; Ni 1.81 1.81 1.81"}, "the highest saddle for travel in all three dimensions, in RPBE": {"on a hop in which": "the guest moves 2.51 Å", "form": "The guest lies 1.26 Å from the nearest site, which is one of Ni.", "guest's nearest atoms' distances, Å": {"Ni": [1.93, 1.93, 2.2, 2.2, 2.2, 2.2]}, "guest's Bader charge, e": -0.52, "guest's Bader volume, Å³": 12.0, "guest's moment, μB": 0.01, "change in the cell's moment, μB": -3.5, "quanta of the guest's vibrations across the path, meV": [32, 75], "relaxation volume, Å³": 20.2, "strain energy of the fixed cell, eV": 0.18, "atoms around the guest (x y z from it, Å)": "Ni 1.37 -1.37 0.00; Ni -1.37 1.37 0.00; Ni 0.90 0.90 -1.79; Ni -0.90 -0.90 -1.79; Ni 0.90 0.90 1.79; Ni -0.90 -0.90 1.79; Ni -2.70 -0.87 0.00; Ni 2.70 0.87 0.00; Ni 0.87 2.70 0.00; Ni -0.87 -2.70 0.00; Ni -2.75 0.93 -1.87; Ni 2.75 -0.93 -1.87; Ni 0.93 -2.75 -1.87; Ni -0.93 2.75 -1.87; Ni -2.75 0.93 1.87; Ni 2.75 -0.93 1.87; Ni 0.93 -2.75 1.87; Ni -0.93 2.75 1.87"}, "path": {"about": "These hops can be repeated without end, with any steps between forms that differ by under 0.35 Å, which are taken to have no barrier and aren't listed. Energies here are RPBE's with the quicker settings, which can be 0.1 eV or more off, over form A, which is the lowest. A form with no energy wasn't fully relaxed in DFT, and its shape may be a learned potential's.", "forms": {"A": {"energy, eV": 0.0, "form": "The guest lies 1.78 Å from the nearest site, which is one of Ni.", "guest's nearest atoms' distances, Å": {"Ni": [2.04, 2.04, 2.04, 2.04, 2.04, 2.04]}}, "B": {"energy, eV": null, "form": "The guest lies 1.5 Å from the nearest site, which is one of Ni.", "guest's nearest atoms' distances, Å": {"Ni": [1.97, 1.98, 1.98, 1.98]}}}, "hops": [{"from": "A", "to": "B", "in which": "the guest moves 1.51 Å", "top, eV": 1.1}, {"from": "B", "to": "A", "in which": "the guest moves 1.51 Å", "top, eV": 1.1}]}, "run_times": ["a perfect crystal, relaxed in r²SCAN in VASP, 2 runs (1 atoms): 64 to 125 s each on 32 vCPUs (AMD EPYC).", "a perfect crystal, relaxed in PBEsol in VASP, 2 runs (1 atoms): 43 to 77 s each on 32 vCPUs (AMD EPYC, Intel Xeon).", "a perfect crystal, relaxed in RPBE in VASP, 3 runs (1 atoms): 54 to 93 s each on 32 vCPUs (AMD EPYC).", "a reference gas, relaxed in r²SCAN in VASP, with its vibrations, 3 runs (2 to 3 atoms): 197 to 384 s each on 16 vCPUs (AMD EPYC).", "a reference gas, relaxed in PBEsol in VASP, with its vibrations, 3 runs (2 to 3 atoms): 159 to 232 s each on 16 vCPUs (AMD EPYC).", "a reference gas, relaxed in RPBE in VASP, with its vibrations, 3 runs (2 to 3 atoms): 90 to 222 s each on 16 vCPUs (AMD EPYC, Intel Xeon).", "single points in RPBE in VASP, with Bader charges by critic2, and RPBE's levels on the fine mesh, 5 runs (108 to 109 atoms): 2,336 to 5,989 s each on 32 vCPUs (AMD EPYC, Intel Xeon).", "a r²SCAN single point in VASP, on the coarse mesh, 5 runs (108 to 109 atoms): 4,050 to 9,047 s each on 16 vCPUs (AMD EPYC, Intel Xeon).", "a PBEsol single point in VASP, on the coarse mesh, 5 runs (108 to 109 atoms): 2,035 to 2,519 s each on 16 vCPUs (AMD EPYC, Intel Xeon).", "a search for forms and paths with the learned potential PET-OMat-S 1.0, which only proposes structures (109 atoms): 140 s on 8 vCPUs (Intel Xeon).", "a search for forms and paths with the learned potential PET-MAD-S 1.6, which only proposes structures (109 atoms): 521 s on 8 vCPUs (AMD EPYC).", "the choice of the next runs, with any further paths from the learned potential PET-OMat-S 1.0, 6 runs: 2 to 3 s each on 4 vCPUs (AMD EPYC, Intel Xeon).", "a RPBE single point in VASP, to screen a proposed structure, 6 runs (109 atoms): 1,078 to 1,812 s each on 16 vCPUs (AMD EPYC).", "a RPBE relaxation in VASP, with the guest's force constants (109 atoms): 3,466 s on 32 vCPUs (AMD EPYC).", "a RPBE search for a saddle in VASP, with the guest's force constants and a descent to its ends, 3 runs (109 atoms): 8,905 to 11,733 s each on 32 vCPUs (AMD EPYC, Intel Xeon)."]}